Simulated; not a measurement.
{"material": "amorphous Si₈₉Al₁₁ oxynitride with 30% N", "family": "silicate, aluminate and oxynitride glasses", "design": {"Al": 11, "Mg": 0, "Sr": 0, "La": 0, "Y": 0, "Sc": 0, "Ta": 0, "Ti": 0, "nitrogen": 30}, "nominal_atomic_percent": {"Si": 33.07, "Al": 4.09, "O": 43.99, "N": 18.85}, "method": "One small cell of this glass, which a learned potential quenched from the melt. r²SCAN in the DFT code relaxed the atoms without spin, in a cell whose volume the potential had set, and HSE06 was run on the result. A gap lies between a cell's highest filled and lowest empty levels at Γ, so tail and defect states count. The formation energy is from the elements' crystals and O₂ and N₂ molecules, with no correction. The quench is many orders of magnitude faster than any real melt's, and the glass has no hydrogen or pores, so a deposited film may be denser or lighter. This composition may crystallise, unmix or lose nitrogen when it is really melted.", "check_against_measurements": "None of these values has been checked against measurements.", "atoms_in_the_cell": {"Al": 3, "N": 15, "O": 36, "Si": 27}, "shows_crystalline_order": false, "formation_energy_ev_per_atom": -2.321, "r2scan_gap_ev": 3.916, "hse06_gap_ev": 4.889, "relaxation": {"converged": true, "steps": 6, "energy_change_ev": -0.074, "largest_force_left_ev_per_angstrom": 0.018}, "structure_from_the_learned_potential": {"cubic_cell_side_angstrom": 10.163, "positions_angstrom": {"Al": [[0.09, 8.475, 4.278], [8.569, 0.968, 4.189], [4.03, 6.288, 8.565]], "N": [[2.117, 9.143, 0.755], [9.179, 3.706, 7.398], [7.71, 8.035, 1.216], [10.119, 7.586, 10.109], [7.313, 5.821, 3.191], [0.355, 6.251, 7.551], [1.101, 2.655, 4.542], [5.577, 6.502, 7.597], [1.952, 4.829, 3.821], [9.638, 5.026, 4.891], [3.913, 2.862, 5.243], [8.895, 2.271, 9.972], [7.594, 1.348, 7.502], [3.064, 6.579, 7.018], [1.77, 4.154, 6.613]], "O": [[3.409, 8.848, 3.195], [8.15, 7.172, 8.674], [5.99, 8.182, 3.118], [5.488, 4.809, 1.032], [7.753, 6.482, 6.106], [3.262, 2.171, 7.692], [6.421, 0.857, 9.944], [3.564, 4.544, 9.049], [0.994, 7.968, 5.646], [4.341, 0.414, 1.519], [4.83, 5.271, 5.305], [3.744, 7.488, 9.728], [5.778, 3.651, 3.514], [3.084, 4.213, 1.511], [7.332, 0.09, 5.024], [2.505, 0.634, 5.572], [3.973, 10.119, 9.179], [8.619, 1.3, 2.478], [6.528, 3.475, 6.157], [8.61, 7.67, 4.019], [5.113, 0.649, 6.427], [8.613, 9.776, 9.365], [8.6, 2.423, 5.103], [1.182, 3.242, 9.07], [4.035, 6.356, 2.927], [1.78, 6.384, 1.495], [6.873, 8.865, 7.185], [7.51, 3.552, 1.602], [1.9, 8.64, 8.157], [4.652, 7.803, 5.19], [2.042, 0.775, 2.884], [0.031, 0.118, 4.494], [0.536, 8.297, 2.653], [4.453, 2.471, 0.003], [9.963, 3.584, 2.265], [9.455, 4.945, 9.713]], "Si": [[0.387, 3.999, 3.731], [4.528, 6.572, 6.215], [4.83, 0.894, 0.049], [3.737, 1.479, 6.265], [1.447, 1.032, 4.373], [6.698, 0.179, 6.5], [7.983, 2.754, 6.545], [9.685, 6.379, 9.008], [4.215, 3.982, 0.416], [1.611, 7.425, 7.04], [0.126, 4.805, 6.565], [8.306, 6.084, 4.621], [1.072, 7.834, 1.232], [6.504, 4.529, 2.349], [7.04, 7.264, 7.365], [2.718, 5.497, 2.468], [2.936, 8.861, 9.428], [5.346, 3.775, 5.074], [2.401, 3.692, 5.067], [8.578, 8.353, 10.088], [7.871, 1.054, 9.2], [2.422, 3.514, 8.06], [7.384, 7.509, 2.684], [4.52, 7.776, 3.581], [8.79, 2.603, 1.567], [9.704, 3.468, 9.043], [2.96, 9.892, 2.053]]}}, "structure_relaxed_by_dft": {"cubic_cell_side_angstrom": 10.163, "positions_angstrom": {"Al": [[0.101, 8.472, 4.28], [8.556, 0.967, 4.174], [4.058, 6.298, 8.571]], "N": [[2.134, 9.137, 0.758], [9.183, 3.702, 7.386], [7.695, 8.094, 1.223], [10.116, 7.587, 10.118], [7.333, 5.816, 3.17], [0.348, 6.253, 7.548], [1.106, 2.644, 4.516], [5.586, 6.507, 7.582], [1.957, 4.828, 3.808], [9.65, 5.02, 4.887], [3.913, 2.846, 5.246], [8.884, 2.283, 9.967], [7.581, 1.354, 7.489], [3.064, 6.569, 7.046], [1.773, 4.145, 6.599]], "O": [[3.409, 8.823, 3.188], [8.149, 7.187, 8.695], [6.003, 8.178, 3.159], [5.508, 4.819, 1.015], [7.773, 6.483, 6.1], [3.245, 2.172, 7.696], [6.422, 0.85, 9.947], [3.585, 4.543, 9.054], [1.031, 7.95, 5.629], [4.338, 0.418, 1.533], [4.792, 5.269, 5.301], [3.766, 7.498, 9.723], [5.752, 3.67, 3.513], [3.098, 4.228, 1.514], [7.291, 0.111, 5.003], [2.497, 0.627, 5.589], [3.984, 10.118, 9.187], [8.667, 1.271, 2.461], [6.531, 3.484, 6.14], [8.614, 7.666, 4.017], [5.099, 0.631, 6.457], [8.615, 9.791, 9.353], [8.585, 2.423, 5.081], [1.174, 3.289, 9.06], [4.06, 6.343, 2.926], [1.79, 6.402, 1.509], [6.885, 8.862, 7.165], [7.47, 3.485, 1.645], [1.892, 8.634, 8.167], [4.604, 7.801, 5.201], [2.039, 0.749, 2.906], [0.016, 0.112, 4.516], [0.52, 8.317, 2.647], [4.467, 2.47, 0.026], [9.931, 3.606, 2.266], [9.423, 4.955, 9.712]], "Si": [[0.396, 3.987, 3.713], [4.513, 6.567, 6.22], [4.832, 0.887, 0.066], [3.732, 1.47, 6.271], [1.436, 1.012, 4.387], [6.691, 0.171, 6.491], [7.984, 2.76, 6.526], [9.685, 6.387, 9.013], [4.229, 3.985, 0.421], [1.619, 7.427, 7.044], [0.129, 4.808, 6.562], [8.318, 6.081, 4.609], [1.081, 7.846, 1.239], [6.497, 4.521, 2.351], [7.05, 7.26, 7.36], [2.734, 5.512, 2.469], [2.943, 8.859, 9.428], [5.339, 3.781, 5.075], [2.409, 3.677, 5.047], [8.575, 8.365, 10.088], [7.859, 1.059, 9.189], [2.423, 3.523, 8.055], [7.391, 7.516, 2.68], [4.527, 7.762, 3.589], [8.788, 2.593, 1.569], [9.688, 3.483, 9.037], [2.964, 9.884, 2.063]]}}, "run_times": ["a learned potential's quench at 7 K/ps in LAMMPS, 4 melts to a run, 4 runs (398 to 401 atoms): 5,155 to 5,351 s each on 4 vCPUs (AMD EPYC).", "a learned potential's quench of 6 small cells in LAMMPS (81 atoms): 333 s on 4 vCPUs (AMD EPYC).", "r²SCAN relaxation, 6 runs (78 to 83 atoms): 16 to 47 s each on 16 vCPUs (AMD EPYC, Intel Xeon).", "r²SCAN single point, 6 runs (78 to 83 atoms): 5 to 10 s each on 16 vCPUs (AMD EPYC, Intel Xeon).", "HSE06 single point, 6 runs (78 to 83 atoms): 10 to 13 s each on 16 vCPUs (AMD EPYC)."]}